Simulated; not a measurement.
{"title": "Electromigration barriers: the Si interstitial in ScSi", "crystal": {"formula": "ScSi", "structure": "CrB type", "space group": "Cmcm (63)", "r²SCAN conventional cell's edges in Å, and its angles": [3.992, 9.892, 3.663, 90.0, 90.0, 90.0]}, "method": "Plane-wave PAW DFT in our DFT code, in a periodic cell of 96 sites, at the perfect crystal's lattice at 0 K, with no spin–orbit coupling or zero-point energy. The learned potential PET-MAD proposed the starting structures, and gives none of the values. Structures and vibrations are r²SCAN's, without spin, with 0.25 eV of Gaussian smearing and k-points about 0.25 Å⁻¹ apart. Energies are single points on an interpolated mesh that is three times as fine, extrapolated from 0.15 eV of smearing to none, each with a search for lower electronic and magnetic states at 0.39 Å⁻¹. PBEsol and RPBE take those structures, scaled to their own volumes of the crystal. The smooth cutoff's middle is 360 eV in r²SCAN and 360 eV in the others. Each energy is corrected to zero pressure, by r²SCAN's stress and bulk modulus.", "lab_check": "This method missed its lab check. The main method differed from the measured values of 12 energies of vacancies' formation and migration by 12% on average; 5 elements' activation energies of self-diffusion by 3% on average; 5 elements' diffusion coefficients at high temperatures by a factor of 6.9 on average (all too low); 7 tracers' activation energies in compounds by 27% on average (5 too high); and 4 tracers' diffusion coefficients in compounds by a factor of 110 on average (all too low). Those are in Al, Co, Cu, Mo, MoSi2, Ni2Si, Ni3Al, NiAl, TiAl and W, and we found no firm value for Ru, Rh or Ir. Only the compounds' tracers were outside our limits. Compounds were taken as exactly stoichiometric, though a slight excess of one element can move their energies by more than these misses.", "our_tests": "In r²SCAN, in five or six crystals of high symmetry, cells of over twice the size moved 24 single defects' formation energies by 2% on average (0.13 eV at most), and 10 vacancies' barriers by 2% (0.08 eV). One of those cells' 9 searches for an interstitial missed its lowest form, by 0.2 eV. Denser k-points moved such energies by under 1% on average, and prefactors by up to threefold. A second search, on another potential, repeated 20 of 20 defects' barriers, and VASP's single points differed on 13 by under 1% on average (0.04 eV at most). A search can still miss a lower form or route. ", "about": "As this defect travels it carries 1 Si atom with it. A migration barrier is the highest saddle of the lowest route found on which the defect advances without end, over the lowest form that has the same atoms, which needn't lie on that route. How much it carries depends on its number too, so the activation energy adds its formation energy, with atoms taken from or given to the bulk. That is an effective energy at 300 °C, with the chemical potentials that the bulk's single defects set at the exact composition. Rates are from classical harmonic transition-state theory, with the forms in equilibrium with each other, and are poor for barriers under about 0.15 eV. All methods use r²SCAN's vibrations of all the free atoms, in which any mode under 1.0 THz counts as that, but for a saddle's unstable one. Diffusion is that of a walk on the listed hops. A hop with no prefactor of its own takes that of r²SCAN's limiting one, and a form with no vibrations of its own takes the entropy of r²SCAN's lowest. The walk's count of parallel paths can be threefold off. The temperatures stand for a working chip, an accelerated test and the hottest step in making its wiring, at zero pressure. The current's force isn't calculated here. Lengths are in Å, volumes in Å³, charges in e and moments in μB. Bader charges are rough, and are left out where the program found their basins unstable.", "search": {"about": "The potential tried the extra atom's hops, alone and in exchange with a neighbour. The defect could have at most two further misplaced atoms or empty sites, within about 5 Å. It sought no saddle over 7 eV. r²SCAN screened the likely hops by single points, and refined the lowest routes by climbing-image elastic bands.", "on the potential": {"forms": 2, "elastic bands": 91}, "in r²SCAN": {"single points": 11, "relaxations": 3, "elastic bands": 4}}, "effective formation energy of its lowest form, eV": {"r²SCAN": 3.33, "PBEsol": 2.95, "RPBE": 3.04, "spread": "0.39 eV, or 12% of their mean size"}, "supercell": [[-7.9832, 9.8915, 0.0], [7.9832, 9.8915, 0.0], [7.9832, 0.0, -10.9901]], "perfect crystal, in r²SCAN": {"Si": {"mean Bader charge": -1.47, "mean Bader volume": 24.4}, "Sc": {"mean Bader charge": 1.47, "mean Bader volume": 11.7}}, "forms, with energies over each method's lowest": [{"form": 1, "energy, eV": {"r²SCAN": 0.0, "PBEsol": 0.0, "RPBE": 0.0}, "in r²SCAN": {"parts": [{"part": "Si interstitial", "neighbours": {"Si": "2 at 2.42, 2 at 2.61", "Sc": "2 at 2.45, 2 at 2.48"}, "Bader charge": -1.07, "Bader volume": 17.8}], "structure": {"elements, in order": "Si49Sc48", "positions": [[-1.9852, 10.7007, -0.9255], [-1.9958, 9.1029, -2.7476], [6.032, 10.7024, -8.2426], [6.0454, 9.1076, -10.1106], [7.9977, 15.6958, -8.2426], [7.9828, 14.0554, -10.0728], [7.9831, 5.7337, -8.2426], [7.9849, 4.1392, -10.0722], [1.9958, 10.7194, -4.566], [1.9958, 9.0669, -6.3945], [1.9958, 10.6845, -0.9209], [1.9958, 9.0968, -2.7594], [9.9791, 10.688, -8.2426], [9.9791, 9.095, -10.0778], [3.9932, 15.6309, -4.5845], [3.9898, 14.0306, -6.413], [4.0353, 15.6214, -0.9567], [4.0012, 14.0267, -2.7639], [3.9772, 5.8043, -8.2426], [3.9919, 4.164, -10.0728], [1.9959, 10.6537, -8.2426], [1.9958, 9.0669, -10.0907], [4.0354, 5.7299, -4.5385], [3.9919, 4.164, -6.4124], [3.9932, 5.7394, -0.9106], [4.0012, 4.1352, -2.7312], [3.9916, 15.6252, -8.2426], [3.9898, 14.0307, -10.0722], [5.998, 10.7008, -4.5696], [6.0454, 9.1075, -6.3746], [5.9769, 10.7007, -0.9255], [5.9874, 9.1029, -2.7476], [5.9429, 0.8109, -8.2426], [13.9127, 9.1076, -10.1106], [-0.0439, 5.7298, -4.5384], [7.9828, 14.0555, -6.4124], [-0.0018, 5.7394, -0.9106], [-0.0098, 4.1352, -2.7312], [-0.0018, 15.6309, -4.5845], [7.9849, 4.1392, -6.413], [-0.0439, 15.6213, -0.9567], [-0.0098, 14.0266, -2.7639], [9.9791, 10.6845, -4.5742], [9.9791, 9.095, -6.4074], [-5.9874, 10.7193, -0.9291], [1.9958, 18.9882, -2.7357], [-2.0064, 10.7007, -4.5696], [-2.0537, 9.1076, -6.3746], [1.9958, -2.3828, 2.7475], [-1.9986, 13.4582, -0.913], [-1.9959, 6.3235, -2.7476], [5.9814, 13.4487, -8.2426], [5.996, 6.3195, -10.0677], [-0.2339, 8.585, -8.2426], [8.0013, 11.2797, -10.0816], [7.9949, 8.5192, -8.2426], [7.9777, 1.3576, -10.0763], [1.9957, 13.467, -4.5804], [1.9957, 6.2076, -6.1715], [1.9957, 13.4475, -0.9437], [1.9957, 6.3155, -2.7329], [9.979, 13.4694, -8.2426], [9.979, 6.315, -10.0753], [3.976, 18.4072, -4.5607], [3.9972, 11.2491, -6.4089], [-3.98, 8.5174, -0.9187], [3.9912, 11.2695, -2.7513], [4.2255, 8.5849, -8.2426], [11.9568, 11.2797, -10.0816], [1.9957, 13.4426, -8.2426], [9.979, 16.0991, -10.3136], [4.0033, 8.5174, -4.5765], [3.9736, 1.3882, -6.4036], [3.976, 8.5157, -0.9345], [-3.9921, 11.2695, -2.7438], [11.9633, 8.5192, -8.2426], [3.9972, 11.2491, -10.0763], [5.9847, 13.4582, -4.5821], [5.996, 6.3195, -6.4175], [-1.9932, 3.5667, -0.913], [5.9873, 6.3235, -2.7476], [5.9933, 3.5572, -8.2426], [5.9788, 16.211, -10.0677], [-0.0116, 8.5174, -4.5765], [8.0013, 11.2797, -6.4036], [0.0157, 8.5157, -0.9345], [7.9837, 11.2695, -2.7438], [7.9989, 8.5157, -4.5607], [-0.0055, 11.2491, -6.4089], [-0.0116, 18.4089, -0.9187], [0.0005, 11.2695, -2.7514], [1.9957, 3.556, -4.5514], [1.9957, 16.2065, -6.4099], [1.9957, 3.5755, -0.9147], [1.9957, 16.207, -2.7622], [5.99, 3.5667, -4.5821], [5.9788, 16.211, -6.4174]]}}}, {"form": 2, "energy, eV": {"r²SCAN": 1.29, "PBEsol": 1.55, "RPBE": 1.27}, "in r²SCAN": {"parts": [{"part": "Si interstitial", "neighbours": {"Si": "1 at 2.08", "Sc": "1 at 2.24, 4 at 2.71"}}], "dumbbell": "Si and Si share Si's site, 2.08 Å apart along about ⟨010⟩.", "other atoms far off any site, with that distance": [["Si", 0.82], ["Sc", 0.73]]}}], "hops, with energies likewise": [{"hop": 1, "from form": 2, "to form": 1, "moves": ["Si goes 1.87 Å"], "saddle, eV": {"r²SCAN": 1.3, "PBEsol": 1.53, "RPBE": 1.27}, "r²SCAN Vineyard prefactor from form 1, THz": 2.4}, {"hop": 2, "from form": 1, "to form": 1, "moves": ["Si goes 2.71 Å along about ⟨101⟩"], "saddle, eV": {"r²SCAN": 1.49, "PBEsol": 1.63, "RPBE": 1.41}, "r²SCAN Vineyard prefactor from form 1, THz": 12.0}, {"hop": 3, "from form": 1, "to form": 1, "moves": ["Si goes 3.21 Å along about ⟨010⟩, from Si's site to off the sites", "Si goes 2.45 Å, from off the sites to Si's site"], "saddle, eV": {"r²SCAN": 1.8, "PBEsol": 2.02, "RPBE": 1.71}, "r²SCAN Vineyard prefactor from form 1, THz": 4.6}], "directions": {"along a": {"the hops in one period of r²SCAN's route, each in some orientation and sense": [2, 2], "limiting hop": {"r²SCAN": 2, "PBEsol": 2, "RPBE": 2}, "migration barrier, eV": {"r²SCAN": 1.49, "PBEsol": 1.63, "RPBE": 1.41, "spread": "0.21 eV, or 14% of their mean size"}, "activation energy, with its formation, eV": {"r²SCAN": 4.82, "PBEsol": 4.57, "RPBE": 4.46, "spread": "0.37 eV, or 8% of their mean size"}, "r²SCAN migration volume": 7.9, "rates": {"r²SCAN unstable mode, i THz": 4.1, "r²SCAN Vineyard prefactor from form 1, in the fixed cell, THz": 12.0, "modes too soft to be harmonic, which count as 1.0 THz, with a slightly unstable one negative": [0.4], "prefactor with thermal expansion, as used, THz": 82.0, "log10 of the passages over one such saddle each way, per second, over the number of defects in the lowest form": {"100 °C": {"r²SCAN": -6.2, "PBEsol": -8.0, "RPBE": -5.2, "spread": 2.8}, "300 °C": {"r²SCAN": 0.8, "PBEsol": -0.4, "RPBE": 1.5, "spread": 1.9}, "400 °C": {"r²SCAN": 2.8, "PBEsol": 1.7, "RPBE": 3.3, "spread": 1.6}}}, "log10 of the defect's own diffusion coefficient at 300 °C, in cm²/s": {"r²SCAN": -14.3, "PBEsol": -15.5, "RPBE": -13.6}, "limiting saddle, in r²SCAN": {"moving atoms": [{"element": "Si", "off the straight line": 0.01, "neighbours": {"Sc": "2 at 2.32", "Si": "2 at 2.32"}, "Bader charge": -0.98, "Bader volume": 20.3}], "structure": {"elements, in order": "Si49Sc48", "positions": [[-2.0269, 10.6662, -0.8938], [-2.0295, 9.0937, -2.7232], [5.9639, 10.6717, -8.2367], [5.9518, 9.0665, -10.0595], [7.992, 15.4016, -8.2679], [8.0154, 13.9143, -10.158], [7.9896, 5.7699, -8.2519], [8.0039, 4.1779, -10.0792], [2.0048, 10.719, -4.5298], [1.9809, 9.176, -6.3489], [1.9917, 10.6459, -0.9115], [1.9992, 9.078, -2.742], [9.9583, 10.6591, -8.2377], [9.9729, 9.0673, -10.0651], [4.0256, 15.6352, -4.6038], [4.0228, 14.0626, -6.4329], [4.1423, 15.5742, -1.045], [4.0538, 13.9939, -2.8275], [4.01, 5.6844, -8.3026], [4.1124, 4.0286, -10.1311], [1.9641, 10.8134, -8.1602], [1.9867, 9.3208, -10.0493], [3.9728, 5.7635, -4.6085], [3.9835, 4.1646, -6.4264], [4.0233, 5.7538, -0.9116], [3.9888, 4.1688, -2.7603], [4.0277, 15.662, -8.2574], [4.0154, 14.0566, -10.0801], [5.9902, 10.6687, -4.5664], [5.9562, 9.0834, -6.4149], [5.9951, 10.6731, -0.9007], [6.006, 9.0739, -2.7184], [5.8653, 0.9187, -8.1858], [13.9521, 9.1534, -10.0145], [0.04, 5.7645, -4.6275], [8.0203, 13.9808, -6.3949], [0.0226, 5.7487, -0.9363], [0.032, 4.1614, -2.7813], [-0.0034, 15.6509, -4.5849], [7.9874, 4.1917, -6.4155], [0.0147, 15.553, -0.9781], [-0.009, 14.0099, -2.7972], [9.947, 10.6759, -4.5452], [9.9565, 9.0885, -6.3904], [-6.0242, 10.7462, -0.9307], [1.9557, 18.9641, -2.6993], [-2.0581, 10.7351, -4.4992], [-2.1467, 9.1547, -6.2816], [0.9967, -2.4748, 1.8378], [-2.0072, 13.4422, -0.9406], [-1.9355, 6.3223, -2.8093], [5.9938, 13.4399, -8.2622], [5.9942, 6.2979, -10.1008], [-0.2167, 8.9879, -7.9549], [7.9633, 11.2023, -10.0837], [7.9677, 8.513, -8.238], [7.9463, 1.452, -10.0536], [2.0141, 13.479, -4.5965], [1.9768, 6.3577, -6.5304], [2.0521, 13.3591, -1.0448], [2.011, 6.3283, -2.7488], [10.0163, 13.3849, -8.2642], [9.9949, 6.3241, -10.0788], [3.9315, 18.4065, -4.5174], [4.003, 11.2864, -6.3863], [-4.0213, 8.4902, -0.8959], [4.0165, 11.2433, -2.7329], [3.8983, 8.4774, -8.2599], [11.9531, 11.2357, -10.0847], [2.0159, 13.5259, -8.2334], [10.195, 15.7467, -10.3627], [3.9837, 8.5209, -4.5738], [3.9221, 1.4051, -6.359], [4.0073, 8.5085, -0.8919], [-4.0278, 11.2764, -2.7114], [11.9682, 8.5394, -8.216], [3.9851, 11.2878, -10.0547], [6.0235, 13.4523, -4.6151], [5.9719, 6.3288, -6.4349], [-1.9268, 3.5409, -0.9676], [5.9951, 6.3164, -2.7533], [6.0088, 3.6022, -8.2326], [6.0821, 16.2514, -10.056], [-0.0288, 8.5519, -4.5602], [7.9713, 11.2365, -6.4028], [-0.0147, 8.5078, -0.913], [7.9672, 11.2691, -2.7406], [7.9681, 8.509, -4.5776], [-0.0563, 11.3705, -6.2817], [0.0184, 18.3708, -0.7964], [-0.0182, 11.2499, -2.7304], [2.0121, 3.5681, -4.5857], [2.0107, 16.221, -6.414], [2.0078, 3.6001, -0.9238], [2.0245, 16.1771, -2.7668], [5.9624, 3.5942, -4.5941], [6.0177, 16.2386, -6.4314]]}}}, "along b": {"the hops in one period of r²SCAN's route, each in some orientation and sense": [3, 2], "limiting hop": {"r²SCAN": 3, "PBEsol": 3, "RPBE": 3}, "migration barrier, eV": {"r²SCAN": 1.8, "PBEsol": 2.02, "RPBE": 1.71, "spread": "0.31 eV, or 17% of their mean size"}, "activation energy, with its formation, eV": {"r²SCAN": 5.14, "PBEsol": 4.97, "RPBE": 4.75, "spread": "0.38 eV, or 8% of their mean size"}, "r²SCAN migration volume": 11.7, "rates": {"r²SCAN unstable mode, i THz": 2.8, "r²SCAN Vineyard prefactor from form 1, in the fixed cell, THz": 4.6, "prefactor with thermal expansion, as used, THz": 83.0, "log10 of the passages over one such saddle each way, per second, over the number of defects in the lowest form": {"100 °C": {"r²SCAN": -10.4, "PBEsol": -13.4, "RPBE": -9.2, "spread": 4.2}, "300 °C": {"r²SCAN": -1.9, "PBEsol": -3.9, "RPBE": -1.1, "spread": 2.8}, "400 °C": {"r²SCAN": 0.4, "PBEsol": -1.2, "RPBE": 1.1, "spread": 2.3}}}, "log10 of the defect's own diffusion coefficient at 300 °C, in cm²/s": {"r²SCAN": -16.5, "PBEsol": -18.5, "RPBE": -15.7}, "limiting saddle, in r²SCAN": {"moving atoms": [{"element": "Si", "off the straight line": 0.6, "neighbours": {"Si": "1 at 2.18, 2 at 2.26", "Sc": "1 at 2.37, 1 at 2.76"}}, {"element": "Si", "off the straight line": 0.64, "neighbours": {"Si": "1 at 2.18", "Sc": "1 at 2.42, 2 at 2.60, 2 at 2.86"}}], "structure": {"elements, in order": "Si49Sc48", "positions": [[-2.0238, 10.6839, -0.8892], [-2.0351, 9.1002, -2.7192], [6.072, 10.6654, -8.3164], [5.9516, 9.0554, -10.0731], [7.9666, 15.5861, -8.2631], [7.9888, 14.0251, -10.1081], [7.9822, 5.7376, -8.2456], [7.9858, 4.1597, -10.0855], [1.8642, 10.826, -4.3294], [2.5913, 10.3679, -6.4203], [1.9917, 10.6826, -0.9256], [1.9698, 9.0705, -2.7235], [9.9852, 10.6754, -8.2569], [9.9785, 9.0907, -10.0871], [4.0014, 15.6915, -4.5574], [3.9936, 14.1883, -6.4203], [3.9842, 15.6328, -0.9119], [3.9939, 14.0511, -2.7507], [3.9982, 5.7298, -8.2547], [3.9952, 4.1469, -10.081], [1.8641, 10.8258, -8.5111], [1.9698, 9.0703, -10.1174], [3.9982, 5.7299, -4.5859], [4.0254, 4.1025, -6.4203], [3.9843, 5.7413, -0.9386], [3.9952, 4.1469, -2.7596], [4.0014, 15.6914, -8.2832], [3.994, 14.051, -10.0899], [6.072, 10.6654, -4.5243], [6.0194, 9.1114, -6.4203], [5.9595, 10.6839, -0.9613], [5.9516, 9.0555, -2.7675], [5.9701, 0.7905, -8.2671], [13.9313, 9.1002, -10.1215], [-0.0167, 5.6947, -4.5774], [7.9577, 13.9831, -6.4203], [-0.0029, 5.7464, -0.9201], [0.0056, 4.1336, -2.7324], [-0.001, 15.629, -4.595], [7.9933, 4.1208, -6.4203], [-0.0029, 15.6379, -0.9303], [0.0026, 14.0512, -2.7551], [9.9852, 10.6753, -4.5839], [9.9833, 9.093, -6.4203], [-5.9915, 10.6827, -0.925], [1.9952, 18.9822, -2.7535], [-2.0131, 10.682, -4.5736], [-2.0204, 9.0865, -6.4203], [1.6333, -1.4782, 4.5697], [-2.0008, 13.4651, -0.9312], [-1.9969, 6.3201, -2.7321], [6.0151, 13.4894, -8.3104], [5.9821, 6.3135, -10.0708], [-0.0979, 8.4798, -8.3568], [8.0039, 11.254, -10.1142], [7.9992, 8.5022, -8.2595], [7.8949, 1.401, -10.1617], [2.0148, 13.5174, -4.5861], [2.0027, 6.0179, -6.4202], [2.0017, 13.4677, -0.9195], [1.9849, 6.304, -2.7609], [9.9767, 13.4275, -8.2708], [9.9744, 6.3255, -10.0945], [3.9879, 18.4245, -4.579], [4.5946, 11.6426, -6.4204], [-4.0096, 8.5072, -0.9168], [4.0095, 11.287, -2.7426], [3.9017, 8.5762, -8.154], [11.968, 11.2668, -10.0946], [2.0148, 13.5173, -8.2544], [9.9681, 16.1955, -10.0797], [3.9018, 8.5762, -4.6867], [3.9952, 1.3551, -6.4204], [3.9736, 8.5072, -0.9338], [-3.9985, 11.2669, -2.7461], [11.9712, 8.533, -8.2616], [4.0095, 11.287, -10.098], [6.015, 13.4895, -4.5302], [5.9817, 6.3274, -6.4203], [-2.0008, 3.5736, -0.9193], [5.9822, 6.3135, -2.7698], [5.997, 3.562, -8.2584], [5.9864, 16.2116, -10.1084], [-0.098, 8.4797, -4.484], [7.9996, 11.2455, -6.4204], [-0.0255, 8.5078, -0.897], [8.004, 11.254, -2.7265], [7.9992, 8.5021, -4.5812], [-0.0358, 11.204, -6.4204], [-0.0256, 18.3992, -0.9536], [-0.0884, 11.2925, -2.6789], [1.9934, 3.536, -4.5698], [2.0023, 16.2307, -6.4203], [2.0017, 3.5762, -0.931], [1.9911, 16.2171, -2.7461], [5.9971, 3.562, -4.5822], [5.9933, 16.219, -6.4203]]}}}, "along c": {"the hops in one period of r²SCAN's route, each in some orientation and sense": [1, 1], "limiting hop": {"r²SCAN": 1, "PBEsol": 1, "RPBE": 1}, "migration barrier, eV": {"r²SCAN": 1.3, "PBEsol": 1.53, "RPBE": 1.27, "spread": "0.26 eV, or 19% of their mean size"}, "activation energy, with its formation, eV": {"r²SCAN": 4.64, "PBEsol": 4.48, "RPBE": 4.31, "spread": "0.33 eV, or 7% of their mean size"}, "r²SCAN migration volume": 10.1, "rates": {"r²SCAN unstable mode, i THz": 1.4, "r²SCAN Vineyard prefactor from form 1, in the fixed cell, THz": 2.4, "prefactor with thermal expansion, as used, THz": 29.0, "log10 of the passages over one such saddle each way, per second, over the number of defects in the lowest form": {"100 °C": {"r²SCAN": -4.2, "PBEsol": -7.2, "RPBE": -3.7, "spread": 3.5}, "300 °C": {"r²SCAN": 2.0, "PBEsol": 0.0, "RPBE": 2.3, "spread": 2.3}, "400 °C": {"r²SCAN": 3.7, "PBEsol": 2.0, "RPBE": 4.0, "spread": 2.0}}}, "log10 of the defect's own diffusion coefficient at 300 °C, in cm²/s": {"r²SCAN": -13.2, "PBEsol": -15.0, "RPBE": -12.8}, "limiting saddle, in r²SCAN": {"moving atoms": [{"element": "Si", "off the straight line": 0.02, "neighbours": {"Si": "1 at 2.10", "Sc": "1 at 2.26, 2 at 2.61, 2 at 2.89"}, "Bader charge": -0.73, "Bader volume": 20.9}], "structure": {"elements, in order": "Si49Sc48", "positions": [[-2.0026, 10.656, -0.9219], [-2.0083, 9.0858, -2.7498], [5.9925, 10.6155, -8.239], [5.9697, 9.0513, -10.0781], [7.9833, 14.8771, -8.273], [7.9831, 13.7571, -10.2431], [7.9832, 5.7664, -8.2493], [7.9832, 4.1856, -10.0746], [2.0279, 10.7295, -4.5346], [2.0399, 9.1922, -6.3652], [2.0026, 10.6559, -0.9218], [2.0083, 9.0858, -2.7497], [9.9739, 10.6154, -8.2391], [9.9968, 9.0512, -10.0781], [4.0385, 15.6573, -4.6093], [4.0239, 14.0626, -6.4165], [3.9955, 15.6349, -0.9349], [4.0064, 14.0542, -2.7706], [3.9523, 5.7449, -8.2574], [3.9915, 4.1467, -10.0989], [2.1099, 10.8305, -8.2201], [1.9983, 9.1733, -10.0481], [3.9447, 5.7658, -4.6094], [3.9593, 4.1711, -6.4165], [3.9877, 5.7434, -0.9349], [3.9768, 4.1627, -2.7706], [4.0309, 15.6364, -8.2574], [3.9916, 14.0382, -10.0989], [5.9999, 10.6678, -4.5525], [5.9794, 9.0644, -6.3933], [5.9793, 10.6998, -0.9083], [6.0008, 9.0799, -2.7186], [5.8734, 0.939, -8.2201], [13.9682, 9.1733, -10.0481], [0.0, 5.7352, -4.6029], [7.9832, 13.8334, -6.2783], [0.0, 5.754, -0.9231], [0.0, 4.1514, -2.7466], [0.0, 15.6565, -4.5832], [7.9832, 4.2031, -6.4175], [0.0, 15.5531, -0.9397], [0.0, 14.0253, -2.7895], [9.9665, 10.6678, -4.5525], [9.987, 9.0644, -6.3933], [-5.9793, 10.6998, -0.9083], [1.9825, 18.9714, -2.7186], [-2.0279, 10.7295, -4.5347], [-2.0399, 9.1922, -6.3652], [-0.0002, -2.8337, 2.3714], [-2.0318, 13.4193, -0.9878], [-1.9859, 6.3252, -2.752], [5.9074, 13.3059, -8.2669], [5.9736, 6.3106, -10.078], [0.0001, 9.2503, -8.0842], [7.9832, 11.1226, -10.0954], [7.9832, 8.4897, -8.2388], [7.9832, 1.4734, -10.1207], [2.0202, 13.4908, -4.5962], [1.8674, 6.3398, -6.5357], [2.0317, 13.4193, -0.9877], [1.9859, 6.3252, -2.7521], [10.059, 13.3058, -8.267], [9.9928, 6.3106, -10.078], [3.9904, 18.4135, -4.5699], [4.0456, 11.2948, -6.3736], [-4.0189, 8.5088, -0.8902], [4.0094, 11.2709, -2.7316], [3.9724, 8.5243, -8.2321], [11.9404, 11.2785, -10.0915], [2.0163, 13.5215, -8.2405], [9.9733, 16.1525, -10.1128], [3.9928, 8.522, -4.5698], [3.9376, 1.4033, -6.3737], [4.0189, 8.5088, -0.8902], [-4.0094, 11.2709, -2.7317], [11.994, 8.5243, -8.2321], [4.0261, 11.2785, -10.0915], [5.9713, 13.4393, -4.545], [5.9691, 6.3224, -6.4182], [-1.9959, 3.581, -0.925], [5.981, 6.3117, -2.7631], [5.9669, 3.63, -8.2405], [5.9931, 16.1525, -10.1129], [0.0, 8.5549, -4.5914], [7.9832, 11.1653, -6.3956], [0.0, 8.5021, -0.9289], [7.9832, 11.2653, -2.7251], [7.9832, 8.5071, -4.5609], [0.0, 11.4063, -6.29], [0.0, 18.4013, -0.8426], [0.0, 11.2539, -2.7476], [2.0119, 3.5478, -4.5451], [2.0141, 16.2139, -6.4183], [1.9958, 3.581, -0.925], [2.0022, 16.2033, -2.7632], [5.963, 3.5993, -4.5962], [6.1158, 16.2313, -6.5357]]}}}}, "for reference, copper's vacancy, calculated alike": {"migration barrier, eV": {"r²SCAN": 0.81, "PBEsol": 0.82, "RPBE": 0.69}, "activation energy, with its formation, eV": {"r²SCAN": 1.96, "PBEsol": 2.07, "RPBE": 1.68}}, "run_times": ["r²SCAN relaxation of the crystal, and its stresses in each functional, in our DFT code (4 atoms): 109 s on 16 vCPUs (AMD EPYC).", "r²SCAN relaxation in our DFT code, 3 runs (96 to 97 atoms): 16 to 77 s each on 16 vCPUs (AMD EPYC).", "r²SCAN single point, with a search for lower electronic states, in our DFT code, 2 runs (96 to 97 atoms): 247 to 404 s each on 16 vCPUs (AMD EPYC, Intel Xeon).", "PBEsol single point, with a search for lower electronic states, in our DFT code, 2 runs (96 to 97 atoms): 124 to 135 s each on 16 vCPUs (AMD EPYC).", "RPBE single point, with a search for lower electronic states, in our DFT code, 2 runs (96 to 97 atoms): 126 to 142 s each on 16 vCPUs (AMD EPYC).", "r²SCAN vibrations in our DFT code, 6 runs (96 to 97 atoms): 11 to 228 s each on one H200.", "search for forms and paths on a learned potential (97 atoms): 2,700 s on 16 vCPUs (AMD EPYC).", "r²SCAN single points on proposed structures in our DFT code, 2 runs (97 atoms): 136 to 156 s each on 16 vCPUs (AMD EPYC).", "r²SCAN climbing-image elastic band in our DFT code, 4 runs (97 atoms): 20 to 31 s each on one H200.", "r²SCAN relaxation in our DFT code (97 atoms): 9 s on one H200.", "r²SCAN single point, with a search for lower electronic states, in our DFT code, 4 runs (97 atoms): 15 to 28 s each on one H200.", "PBEsol single point, with a search for lower electronic states, in our DFT code, 4 runs (97 atoms): 12 to 15 s each on one H200.", "RPBE single point, with a search for lower electronic states, in our DFT code, 4 runs (97 atoms): 12 to 24 s each on one H200."]}